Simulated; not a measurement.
{"material": "amorphous Si₅₁Mg₄₂Ti₇ oxynitride with 9% N", "family": "silicate, aluminate and oxynitride glasses", "design": {"Al": 0, "Mg": 42, "Sr": 0, "La": 0, "Y": 0, "Sc": 0, "Ta": 0, "Ti": 7, "nitrogen": 9}, "nominal_atomic_percent": {"Si": 20.3, "Mg": 16.72, "Ti": 2.79, "O": 54.77, "N": 5.42}, "method": "One small cell of this glass, which a learned potential quenched from the melt. r²SCAN in the DFT code relaxed the atoms without spin, in a cell whose volume the potential had set, and HSE06 was run on the result. A gap lies between a cell's highest filled and lowest empty levels at Γ, so tail and defect states count. The formation energy is from the elements' crystals and O₂ and N₂ molecules, with no correction. The quench is many orders of magnitude faster than any real melt's, and the glass has no hydrogen or pores, so a deposited film may be denser or lighter. This composition may crystallise, unmix or lose nitrogen when it is really melted.", "check_against_measurements": "None of these values has been checked against measurements.", "atoms_in_the_cell": {"Mg": 13, "N": 4, "O": 43, "Si": 16, "Ti": 2}, "shows_crystalline_order": false, "formation_energy_ev_per_atom": -2.754, "r2scan_gap_ev": 2.72, "hse06_gap_ev": 3.984, "relaxation": {"converged": true, "steps": 13, "energy_change_ev": -0.168, "largest_force_left_ev_per_angstrom": 0.034}, "structure_from_the_learned_potential": {"cubic_cell_side_angstrom": 9.956, "positions_angstrom": {"Mg": [[0.176, 8.694, 0.231], [6.077, 9.132, 5.651], [5.536, 2.0, 0.323], [0.187, 2.293, 0.378], [1.694, 7.834, 4.477], [7.276, 3.963, 9.891], [3.359, 4.742, 0.321], [8.835, 7.775, 4.94], [9.795, 2.596, 4.232], [3.539, 7.473, 8.195], [7.088, 2.683, 6.002], [2.666, 0.722, 0.364], [6.695, 1.567, 3.15]], "N": [[7.963, 5.572, 2.912], [6.287, 0.809, 7.031], [8.858, 9.553, 1.506], [5.508, 5.742, 3.054]], "O": [[6.486, 3.42, 1.672], [9.132, 7.134, 9.203], [2.91, 6.877, 2.878], [1.608, 4.503, 6.571], [6.795, 5.814, 8.52], [6.987, 7.912, 4.227], [3.774, 6.903, 0.268], [0.152, 9.083, 3.981], [9.122, 3.306, 5.902], [7.211, 9.375, 9.336], [2.889, 9.707, 4.465], [0.314, 6.289, 1.633], [0.465, 4.055, 3.072], [6.702, 3.288, 4.162], [7.303, 2.08, 9.232], [1.217, 0.538, 6.497], [9.183, 4.01, 0.306], [5.395, 0.395, 4.169], [6.773, 7.818, 1.564], [3.529, 1.373, 2.399], [8.062, 7.449, 6.702], [1.897, 2.202, 4.54], [2.052, 8.773, 0.906], [0.596, 1.434, 2.355], [3.65, 1.372, 6.487], [0.88, 0.524, 9.25], [9.253, 5.163, 7.773], [6.279, 0.573, 1.521], [1.758, 5.301, 9.309], [6.061, 3.971, 6.853], [4.067, 5.625, 7.467], [4.231, 8.84, 2.26], [4.243, 0.957, 9.085], [2.108, 2.717, 0.738], [2.307, 7.128, 6.378], [8.832, 0.597, 7.572], [3.317, 4.328, 2.386], [0.199, 6.442, 4.3], [4.491, 8.891, 7.244], [5.087, 4.081, 9.398], [0.455, 2.693, 8.034], [8.489, 1.165, 3.816], [3.458, 5.257, 4.872]], "Si": [[4.647, 0.547, 7.535], [7.377, 0.72, 8.329], [8.229, 6.509, 7.958], [0.133, 3.961, 7.007], [4.084, 0.114, 3.298], [2.788, 5.597, 6.313], [9.718, 5.559, 3.007], [6.663, 4.391, 2.987], [9.509, 0.214, 2.919], [6.799, 6.928, 2.94], [2.428, 1.003, 5.498], [3.222, 7.811, 1.483], [0.392, 1.055, 7.794], [7.259, 9.32, 1.048], [5.472, 4.836, 7.988], [3.843, 5.556, 3.331]], "Ti": [[0.15, 5.536, 9.897], [2.138, 2.77, 2.555]]}}, "structure_relaxed_by_dft": {"cubic_cell_side_angstrom": 9.956, "positions_angstrom": {"Mg": [[0.109, 8.27, 0.663], [6.034, 9.188, 5.586], [5.538, 2.022, 0.284], [9.923, 1.955, 0.584], [1.679, 7.894, 4.492], [7.342, 3.941, 9.88], [3.467, 4.896, 0.317], [8.798, 7.684, 4.964], [9.813, 2.623, 4.222], [3.592, 7.519, 8.118], [7.101, 2.704, 5.936], [2.624, 0.725, 0.324], [6.64, 1.639, 3.115]], "N": [[7.972, 5.615, 2.911], [6.308, 0.846, 7.001], [8.856, 9.678, 1.498], [5.501, 5.774, 2.993]], "O": [[6.515, 3.446, 1.65], [9.106, 6.995, 9.298], [2.907, 6.877, 2.861], [1.608, 4.586, 6.514], [6.829, 5.703, 8.541], [6.96, 7.919, 4.239], [3.791, 6.974, 0.246], [0.066, 9.059, 4.007], [9.114, 3.411, 5.835], [7.198, 9.4, 9.313], [2.864, 9.74, 4.443], [0.282, 6.347, 1.587], [0.472, 4.092, 3.034], [6.663, 3.345, 4.135], [7.321, 2.076, 9.223], [1.26, 0.475, 6.503], [9.245, 3.854, 0.379], [5.36, 0.466, 4.139], [6.818, 7.88, 1.569], [3.491, 1.375, 2.341], [8.143, 7.334, 6.742], [1.903, 2.247, 4.585], [2.022, 8.769, 0.994], [0.558, 1.439, 2.52], [3.673, 1.409, 6.472], [0.9, 0.569, 9.255], [9.297, 5.067, 7.861], [6.262, 0.622, 1.496], [1.793, 5.243, 9.368], [6.005, 3.908, 6.827], [4.088, 5.64, 7.464], [4.255, 8.85, 2.281], [4.254, 0.96, 9.07], [1.956, 2.657, 0.792], [2.385, 7.156, 6.338], [8.863, 0.622, 7.56], [3.318, 4.345, 2.33], [0.234, 6.463, 4.269], [4.51, 8.942, 7.188], [5.057, 4.061, 9.382], [0.55, 2.684, 7.894], [8.407, 1.197, 3.878], [3.505, 5.244, 4.846]], "Si": [[4.669, 0.588, 7.513], [7.402, 0.732, 8.293], [8.265, 6.419, 8.006], [0.172, 3.957, 6.952], [4.051, 0.155, 3.279], [2.832, 5.615, 6.271], [9.735, 5.591, 2.982], [6.673, 4.436, 2.956], [9.429, 0.241, 3.007], [6.791, 6.965, 2.925], [2.434, 1.036, 5.508], [3.242, 7.838, 1.498], [0.442, 1.054, 7.791], [7.251, 9.388, 1.017], [5.47, 4.784, 7.973], [3.846, 5.557, 3.299]], "Ti": [[0.163, 5.363, 9.887], [2.093, 2.796, 2.528]]}}, "run_times": ["a learned potential's quench at 7 K/ps in LAMMPS, 4 melts to a run, 4 runs (399 to 402 atoms): 4,935 to 5,025 s each on 4 vCPUs (AMD EPYC).", "a learned potential's quench of 6 small cells in LAMMPS (78 atoms): 260 s on 4 vCPUs (AMD EPYC).", "r²SCAN relaxation, 6 runs (78 to 80 atoms): 37 to 82 s each on 16 vCPUs (AMD EPYC, Intel Xeon).", "r²SCAN single point, 6 runs (78 to 80 atoms): 6 to 18 s each on 16 vCPUs (AMD EPYC, Intel Xeon).", "HSE06 single point, 6 runs (78 to 80 atoms): 12 to 21 s each on 16 vCPUs (AMD EPYC)."]}